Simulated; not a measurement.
{"material": "P-3m1 SbTe(0001) on P2₁/c SrNb₂O₆(011)", "family": "junctions of semiconductors and insulators", "design": {"substrate": "SrNb2O6", "film": "SbTe", "fit": 1}, "method": "Our DFT code. r²SCAN+rVV10 with PAW at 480 eV and a dipole correction, on two stoichiometric slabs that meet at one interface, in vacuum. A metal's slab is about 12 Å thick, and another's about 18 to 22 Å, or less in the densest crystals. The learned potential PET-MAD, with D3, thins the strained film, relaxes each slab's far face, and searches the placings of a few stored endings. It moves a magnetic metal, and some other magnets, only as a whole, and those thin as a usual metal does. For up to three pairs of endings, DFT then relaxes up to 6 Å on each side of the interface, with the rest of the film rigid, and the same atoms of each slab alone. The values are those of the pair with the highest work of separation less the cost of its two cuts, which is the potential's less what the bare slabs gain in DFT. Band edges are the unstrained bulk crystals' in HSE06, plus spin–orbit shifts from r²SCAN in VASP where an element is as heavy as Cu (in a magnet, only with Se, Br, Te or I). They are lined up by the atoms' potentials in each slab's middle, and followed to the interface along any field there. Where a metal's carriers enter r²SCAN's own bands, they are read just behind the relaxed atoms. The crystals were relaxed once beforehand in VASP's r²SCAN+rVV10, and PET-MAD ranked their faces.", "check_against_measurements": {"summary": "The valence offsets were compared with published measurements on 103 pairs, whatever face was measured, and the conduction offsets on 40, many of them derived from measured gaps. They were 0.91 and 0.93 eV off (root mean square). Half of the valence offsets were within 0.38 eV, but 19 missed by over 1 eV, and the worst by 3.9 eV. Sorted afterwards, those with a face that is said to be made neutral by a partly filled plane, or with a warning of a field, did no better than predicting no change, and those with a gap of over 6 eV were about 1.2 eV off. The work and the dipole are unchecked. About a fifth of the library was added after this comparison: most of its magnets, ordered alloys and semimetals, every crystal of over 24 atoms, and those with Pr, Nd or a noble gas.", "properties": {"valence offset": {"bar": "missed, with a mean error in a change of 0.92 eV, against a bar of 0.35 and 1.76 for predicting no change", "least_change_taken_as_resolved": "0.95 eV"}, "conduction offset": {"bar": "missed, with a mean error in a change of 0.70 eV, against a bar of 0.35 and 1.42 for predicting no change", "least_change_taken_as_resolved": "0.95 eV"}}}, "no_result": "The band edges of bulk SbTe couldn't be calculated, so no DFT was run on the interface. The electrons did not reach self-consistency.", "run_times": ["r²SCAN+rVV10 potentials and edges of a bulk crystal in our DFT code, 2 runs (12 to 36 atoms): 6 to 17 s each on 16 vCPUs (AMD EPYC).", "HSE06 band edges of a bulk crystal in our DFT code (36 atoms): 12 s on 60 vCPUs (AMD EPYC).", "HSE06 band edges of a bulk crystal in our DFT code (12 atoms): 38 s on 16 vCPUs (AMD EPYC).", "structure search with the learned potential PET-MAD and D3 (216 atoms): 558 s on 16 vCPUs (AMD EPYC)."]}